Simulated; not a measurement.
{"series": "Reactions with GeH2 in the gas: insertion, at a precursor's I", "what_changes": "the precursor, which may be a fragment of one or the product of its earlier exchanges, and may never have been made", "about": "These values are gathered from the members' own records, and the series may have further members that aren't given here. A pair of members is compared in the methods that have both. The methods disagree on it if two put it in opposite orders, each by more than any stated margin, and it's otherwise too close to tell if one is within that margin. Signs are counted likewise. A percentage is null where the mean size is within the margin. Agreement between methods doesn't show that they're right.", "quantities": [{"quantity": "the reaction's enthalpy at 298 K, in kJ/mol", "methods_and_checks": ["Single points in def2-TZVPD in PySCF, on ωB97X-D3(BJ) structures (or in a few cases ωB97X-V's) that the learned potential OrbMol-v2 proposed, with harmonic thermal terms. Each is one reaction of free molecules in the gas, which was listed by rule, and the pair may react faster in another way. Against measurements on small molecules, ωB97M-V missed three of our five marks. Its reaction enthalpies are off by 7 kJ/mol on average (8%) in 27 cases with no transition metal, which passed, and by 20 (24%) in 14 with one, which missed. Its 16 rates of abstraction are off threefold on average, which passed. Its 12 other rates are off twentyfold, and their changes between like cases by 106%, which missed. The worst are its only two of transition metals: Ti(NMe2)4 with NH3 is ten million times too slow, for no known reason, and Fe(CO)4 with H2, which changes spin, 20,000 times too fast. Its 20 activation energies are off by 7 kJ/mol (42%), which missed. In that order CCSD(T), which lacks that Ti case, is off by 6%, 16%, elevenfold, eightfold and 21%. Four more cases have no calculated rate. Nearly all the rates are of silanes and germanes, and none is of Mo, W, Ru, Rh or Ir, nor of an exchange between centres, a silylation, an addition to an oxo or a transfer of O."], "members": [{"member": "HfI4 + GeH2 → Hf(GeH2I)I3", "note": "Its own record has doubts.", "ωB97M-V": -111.6, "PW6B95-D3(BJ)": -122.4, "PBE0-D3(BJ)": -131.8, "r²SCAN-D4": -126.3}, {"member": "SiH2I2 + GeH2 → GeH2ISiH2I", "note": "Its own record has doubts.", "ωB97M-V": -174.1, "PW6B95-D3(BJ)": -180.8, "PBE0-D3(BJ)": -197.4, "r²SCAN-D4": -199.3}, {"member": "TaI5 + GeH2 → Ta(GeH2I)I4", "note": "Its own record has doubts.", "ωB97M-V": -181.8, "PW6B95-D3(BJ)": -190.0, "PBE0-D3(BJ)": -195.0, "r²SCAN-D4": -183.2}, {"member": "TiI4 + GeH2 → Ti(GeH2I)I3", "note": "Its own record has doubts.", "ωB97M-V": -119.7, "PBE0-D3(BJ)": -127.5, "r²SCAN-D4": -117.9}], "agreement": {"margin": 4.0, "all methods": {"on_each_member's_sign": {"agree": 4, "disagree": 0}, "on_each_pair's_order": {"agree": 4, "disagree": 2}}, "PBE0-D3(BJ) against ωB97M-V": {"on_each_member's_sign": {"agree": 4, "disagree": 0}, "on_each_pair's_order": {"agree": 4, "disagree": 1, "too_close_to_tell": 1}, "mean_difference": -16.1, "mean_absolute_difference_as_percent_of_the_mean_size": 11.0, "mean_absolute_difference_in_changes_between_members_as_percent_of_their_mean_size": 20.2}, "r²SCAN-D4 against ωB97M-V": {"on_each_member's_sign": {"agree": 4, "disagree": 0}, "on_each_pair's_order": {"agree": 4, "disagree": 2}, "mean_difference": -9.88, "mean_absolute_difference_as_percent_of_the_mean_size": 7.3, "mean_absolute_difference_in_changes_between_members_as_percent_of_their_mean_size": 35.6}, "PW6B95-D3(BJ) against ωB97M-V": {"on_each_member's_sign": {"agree": 3, "disagree": 0}, "on_each_pair's_order": {"agree": 3, "disagree": 0}, "mean_difference": -8.57, "mean_absolute_difference_as_percent_of_the_mean_size": 5.5, "mean_absolute_difference_in_changes_between_members_as_percent_of_their_mean_size": 5.8}}}]}